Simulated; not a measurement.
{"formula": "ScSnF7", "space_group": "P2_1", "property": "infrared spectrum", "method": {"name": "r²SCAN, from the harmonic vibrations at Γ and the Born charges", "program": "dft", "known_error": "In our tests of r²SCAN on 200 measured infrared and Raman lines of 41 crystals, half of the frequencies were within 1.6% and nine in ten within 7%, soft ones worst, but no intensity was compared with a measurement."}, "notes": ["By symmetry, the optical modes are 26A + 25B, seen in both Raman and infrared spectra.", "Only a few kinds of bond are examined in naming a mode's motion, so it may also stretch others.", "The lines are at their harmonic, transverse frequencies. Stability away from Γ wasn't calculated. Intensities are areas, averaged over directions and for a mole of the formula as it's written. A relative one has the largest as 100. Brackets give the direction of the field that is absorbed. Only the main shares of the kinetic energy are given.", "The values leave out spin–orbit coupling.", "The remaining notes are on the crystal's structure and ground state.", "The gap of a halide in r²SCAN is typically 25 to 35% too narrow, by our tests."], "caution": "Some of these results are doubtful; see the notes after them.", "structure": {"cell": {"a": 5.666, "b": 5.449, "c": 7.939, "beta": 104.25}, "sites": [["Sc", "2a", 0.1457, 0, 0.1868], ["Sn", "2a", 0.3229, -0.0012, 0.7289], ["F", "2a", 0.0205, 0.2567, 1.0009], ["F", "2a", 0.0421, 0.7745, 0.7009], ["F", "2a", 0.1199, 0.2972, 0.7126], ["F", "2a", 0.2743, 0.9902, 0.4772], ["F", "2a", 0.3831, 0.9777, 0.9811], ["F", "2a", 0.3828, 0.7041, 0.2529], ["F", "2a", 0.4529, 0.2168, 0.2626]], "relaxed_in": "r²SCAN", "starting_structure": "a guess, made by putting other elements into another crystal's structure, and relaxing or resizing it with learned potentials"}, "values": {"infrared_active_lines": 51, "strongest_line_cm-1": 550, "its_intensity_km_per_mol": 498, "total_intensity_km_per_mol": 3294, "highest_polar_longitudinal_frequency_cm-1": 665, "lines": [{"frequency_cm-1": 40, "symmetry": "A (∥ b)", "relative_intensity": 0, "raman_active": true, "kinetic_energy": "F 95%"}, {"frequency_cm-1": 68, "symmetry": "A (∥ b)", "relative_intensity": 0, "raman_active": true, "kinetic_energy": "Sn 44%, F 41%, Sc 16%"}, {"frequency_cm-1": 72, "symmetry": "B (⊥ b)", "relative_intensity": 2, "raman_active": true, "kinetic_energy": "F 90%"}, {"frequency_cm-1": 81, "symmetry": "A (∥ b)", "relative_intensity": 0, "raman_active": true, "kinetic_energy": "F 99%"}, {"frequency_cm-1": 93, "symmetry": "B (⊥ b)", "relative_intensity": 0, "raman_active": true, "kinetic_energy": "F 72%, Sn 25%"}, {"frequency_cm-1": 109, "symmetry": "B (⊥ b)", "relative_intensity": 0, "raman_active": true, "kinetic_energy": "F 89%"}, {"frequency_cm-1": 136, "symmetry": "A (∥ b)", "relative_intensity": 0, "raman_active": true, "kinetic_energy": "F 55%, Sn 41%"}, {"frequency_cm-1": 150, "symmetry": "B (⊥ b)", "relative_intensity": 17, "raman_active": true, "kinetic_energy": "F 90%"}, {"frequency_cm-1": 152, "symmetry": "A (∥ b)", "relative_intensity": 3, "raman_active": true, "kinetic_energy": "F 96%"}, {"frequency_cm-1": 158, "symmetry": "A (∥ b)", "relative_intensity": 0, "raman_active": true, "kinetic_energy": "F 68%, Sn 30%"}, {"frequency_cm-1": 159, "symmetry": "B (⊥ b)", "relative_intensity": 19, "raman_active": true, "kinetic_energy": "F 70%, Sc 26%"}, {"frequency_cm-1": 166, "symmetry": "A (∥ b)", "relative_intensity": 2, "raman_active": true, "kinetic_energy": "F 92%"}, {"frequency_cm-1": 175, "symmetry": "B (⊥ b)", "relative_intensity": 5, "raman_active": true, "kinetic_energy": "F 73%, Sn 23%"}, {"frequency_cm-1": 184, "symmetry": "A (∥ b)", "relative_intensity": 1, "raman_active": true, "kinetic_energy": "F 93%"}, {"frequency_cm-1": 189, "symmetry": "A (∥ b)", "relative_intensity": 2, "raman_active": true, "kinetic_energy": "F 74%, Sc 19%"}, {"frequency_cm-1": 190, "symmetry": "B (⊥ b)", "relative_intensity": 2, "raman_active": true, "kinetic_energy": "F 76%, Sn 16%"}, {"frequency_cm-1": 196, "symmetry": "B (⊥ b)", "relative_intensity": 8, "raman_active": true, "kinetic_energy": "F 80%"}, {"frequency_cm-1": 216, "symmetry": "B (⊥ b)", "relative_intensity": 6, "raman_active": true, "kinetic_energy": "F 90%"}, {"frequency_cm-1": 220, "symmetry": "A (∥ b)", "relative_intensity": 54, "raman_active": true, "kinetic_energy": "F 73%, Sc 17%"}, {"frequency_cm-1": 225, "symmetry": "A (∥ b)", "relative_intensity": 0, "raman_active": true, "kinetic_energy": "F 85%"}, {"frequency_cm-1": 228, "symmetry": "B (⊥ b)", "relative_intensity": 41, "raman_active": true, "kinetic_energy": "F 83%"}, {"frequency_cm-1": 232, "symmetry": "A (∥ b)", "relative_intensity": 16, "raman_active": true, "kinetic_energy": "F 79%, Sc 17%"}, {"frequency_cm-1": 235, "symmetry": "A (∥ b)", "relative_intensity": 0, "raman_active": true, "kinetic_energy": "F 74%, Sc 19%"}, {"frequency_cm-1": 240, "symmetry": "B (⊥ b)", "relative_intensity": 52, "raman_active": true, "kinetic_energy": "F 51%, Sc 47%"}, {"frequency_cm-1": 256, "symmetry": "B (⊥ b)", "relative_intensity": 34, "raman_active": true, "kinetic_energy": "F 80%"}, {"frequency_cm-1": 259, "symmetry": "A (∥ b)", "relative_intensity": 0, "raman_active": true, "kinetic_energy": "F 95%"}, {"frequency_cm-1": 264, "symmetry": "B (⊥ b)", "relative_intensity": 0, "raman_active": true, "kinetic_energy": "F 95%"}, {"frequency_cm-1": 278, "symmetry": "B (⊥ b)", "relative_intensity": 6, "raman_active": true, "kinetic_energy": "F 92%"}, {"frequency_cm-1": 282, "symmetry": "A (∥ b)", "relative_intensity": 2, "raman_active": true, "kinetic_energy": "F 62%, Sc 25%"}, {"frequency_cm-1": 287, "symmetry": "A (∥ b)", "relative_intensity": 7, "raman_active": true, "kinetic_energy": "F 62%, Sc 25%"}, {"frequency_cm-1": 307, "symmetry": "B (⊥ b)", "relative_intensity": 2, "raman_active": true, "kinetic_energy": "F 97%"}, {"frequency_cm-1": 318, "symmetry": "B (⊥ b)", "relative_intensity": 18, "raman_active": true, "kinetic_energy": "Sc 50%, F 31%, Sn 19%", "motion": "stretches Sc–F"}, {"frequency_cm-1": 330, "symmetry": "A (∥ b)", "relative_intensity": 9, "raman_active": true, "kinetic_energy": "F 78%, Sc 17%"}, {"frequency_cm-1": 336, "symmetry": "A (∥ b)", "relative_intensity": 0, "raman_active": true, "kinetic_energy": "F 68%, Sc 23%", "motion": "stretches Sc–F"}, {"frequency_cm-1": 365, "symmetry": "B (⊥ b)", "relative_intensity": 0, "raman_active": true, "kinetic_energy": "Sc 49%, F 45%"}, {"frequency_cm-1": 373, "symmetry": "B (⊥ b)", "relative_intensity": 1, "raman_active": true, "kinetic_energy": "F 66%, Sc 31%"}, {"frequency_cm-1": 382, "symmetry": "A (∥ b)", "relative_intensity": 0, "raman_active": true, "kinetic_energy": "Sc 59%, F 39%", "motion": "stretches Sc–F"}, {"frequency_cm-1": 421, "symmetry": "A (∥ b)", "relative_intensity": 34, "raman_active": true, "kinetic_energy": "F 87%", "motion": "stretches Sc–F"}, {"frequency_cm-1": 461, "symmetry": "A (∥ b)", "relative_intensity": 0, "raman_active": true, "kinetic_energy": "F 93%", "motion": "stretches Sn–F and Sc–F"}, {"frequency_cm-1": 461, "symmetry": "B (⊥ b)", "relative_intensity": 21, "raman_active": true, "kinetic_energy": "F 95%", "motion": "stretches Sc–F"}, {"frequency_cm-1": 467, "symmetry": "A (∥ b)", "relative_intensity": 0, "raman_active": true, "kinetic_energy": "F 99%", "motion": "stretches Sn–F and Sc–F"}, {"frequency_cm-1": 470, "symmetry": "B (⊥ b)", "relative_intensity": 14, "raman_active": true, "kinetic_energy": "F 95%", "motion": "stretches Sc–F and Sn–F"}, {"frequency_cm-1": 538, "symmetry": "B (⊥ b)", "relative_intensity": 0, "raman_active": true, "kinetic_energy": "F 86%", "motion": "stretches Sn–F"}, {"frequency_cm-1": 540, "symmetry": "A (∥ b)", "relative_intensity": 97, "raman_active": true, "kinetic_energy": "F 87%", "motion": "stretches Sn–F"}, {"frequency_cm-1": 548, "symmetry": "A (∥ b)", "relative_intensity": 10, "raman_active": true, "kinetic_energy": "F 86%", "motion": "stretches Sn–F"}, {"frequency_cm-1": 550, "symmetry": "B (⊥ b)", "relative_intensity": 100, "raman_active": true, "kinetic_energy": "F 87%", "motion": "stretches Sn–F"}, {"frequency_cm-1": 581, "symmetry": "B (⊥ b)", "relative_intensity": 68, "raman_active": true, "kinetic_energy": "F 85%", "motion": "stretches Sn–F"}, {"frequency_cm-1": 588, "symmetry": "A (∥ b)", "relative_intensity": 0, "raman_active": true, "kinetic_energy": "F 77%, Sn 21%", "motion": "stretches Sn–F"}, {"frequency_cm-1": 598, "symmetry": "B (⊥ b)", "relative_intensity": 3, "raman_active": true, "kinetic_energy": "F 95%", "motion": "stretches Sn–F and Sc–F"}, {"frequency_cm-1": 630, "symmetry": "B (⊥ b)", "relative_intensity": 1, "raman_active": true, "kinetic_energy": "F 98%", "motion": "stretches Sc–F and Sn–F"}, {"frequency_cm-1": 650, "symmetry": "A (∥ b)", "relative_intensity": 0, "raman_active": true, "kinetic_energy": "F 98%", "motion": "stretches Sn–F and Sc–F"}]}, "ground_state": {"method": "r²SCAN", "program": "dft", "energy_above_hull_meV_per_atom": 5, "magnetic_order": "none"}, "notes_on_the_results": {"notes": ["The second strongest line, at 540 cm⁻¹, is 97% as strong as the strongest, so a small error could make them change places.", "The Born charges, as means over directions and each element's atoms, are 3.99 for Sc, 4.01 for Sn and −1.14 for F. A line's dipole needn't follow from the mean Born charges, since their principal values run from −2.37 to −0.65 for F.", "The remaining notes are on the crystal's structure and ground state.", "The crystal lies 5 meV per atom above another structure of this formula, one built by analogy with a form of SmSnF₇, in space group P2_1/c."]}, "run_times": {"this_property": ["r²SCAN DFPT Γ-point phonons, permittivity and Born charges with their ground state (18 atoms, 36 k-points, further k-points of its own for the field's response): 49 s on 16 vCPUs (Intel Xeon)."]}}